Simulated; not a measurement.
{"formula": "Ca5Pt", "space_group": "Pnma", "property": "plasma frequency and Fermi velocity", "method": {"name": "r²SCAN", "program": "The DFT code and BoltzTraP2 26.3.1", "known_error": "In our tests on 28 metals, its plasma frequencies missed the measured ones by 13% in the median and were mostly too high, most of all in the magnets Fe and FeSn, at 1.7 and 2.6 times the measured."}, "notes": ["BoltzTraP2 interpolated the bands from 2262 irreducible k-points. The sums over the Fermi surface are at 300 K, without spin–orbit coupling. The plasma frequency is Drude's, unscreened. All electrons are taken to have one mean free path λ, which isn't calculated. Correlations that make electrons heavier are left out."], "values": {"plasma_frequency_eV": 2.51, "rms_fermi_velocity_1e5_m_per_s": 3.33, "resistivity_times_mean_free_path_1e-16_ohm_m2": 27.9, "lowest_plasma_frequency_eV": 2.28, "highest_plasma_frequency_eV": 2.8, "resistivity_times_mean_free_path_along_best_axis_1e-16_ohm_m2": 23.6, "resistivity_times_mean_free_path_along_worst_axis_1e-16_ohm_m2": 32.4}, "structure": {"cell": {"a": 7.652, "b": 16.072, "c": 6.823}, "sites": [["Ca", "4c", 0.0943, 0.25, 0.157], ["Ca", "8d", 0.0353, 0.6445, 0.3229], ["Ca", "8d", 0.1906, 0.5629, 0.8517], ["Pt", "4c", 0.2616, 0.25, 0.5384]], "relaxed_in": "r²SCAN", "starting_structure": "a guess, made by putting other elements into another crystal's structure, and relaxing or resizing it with learned potentials"}, "ground_state": {"method": "r²SCAN", "program": "dft", "energy_above_hull_meV_per_atom": 0, "magnetic_order": "none"}, "notes_on_the_results": {"notes": ["The plasma frequency is 2.80 eV along a, 2.41 along c and 2.28 along b, with a root mean square of 2.51. On their own k-mesh, these sums have 0.76 states per eV and atom at the Fermi level.", "The resistivity times λ is 23.6 × 10⁻¹⁶ Ω m² along a, 29.1 along c and 32.4 along b, with a harmonic mean of 27.9."]}, "run_times": {"this_property": ["r²SCAN single point with band energies, 13 runs (24 atoms, 60 k-points): from 22 s (bands at 27 k-points) to 2.0 min (bands at 754 k-points) on 16 vCPUs, summing to 18 min.", "BoltzTraP2, band interpolation and Boltzmann transport, 6 runs (24 atoms): from 3 s (14 bands, 27 irreducible k-points) to 37 s (15 bands, 2,262 irreducible k-points) on 4 vCPUs (AMD EPYC), summing to 56 s.", "Together these used 4.8 vCPU-hours."]}}